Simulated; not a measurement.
{"series": "Local modes of Ge_C–C_i in diamond, by charge", "what_changes": "the charge", "about": "These values are gathered from the members' own records, and the series may have further members that aren't given here. A pair of members is compared in the methods that have both. The methods disagree on it if two put it in opposite orders, each by more than any stated margin, and it's otherwise too close to tell if one is within that margin. Signs are counted likewise. A percentage is null where the mean size is within the margin. Agreement between methods doesn't show that they're right.", "quantities": [{"quantity": "the harmonic wavenumber of the highest local vibrational mode of the defect's light atoms and their neighbours, in cm⁻¹", "methods_and_checks": ["Plane-wave PAW DFT in VASP, by finite displacements, in cells of 64 to 224 sites. Each method relaxes the defect itself, on one fixed lattice. A mode counts as local only outside the host's phonon bands, so a defect with none may still vibrate faster than one whose mode lies in a gap between them. Another method's value is for the mode that is highest in r²SCAN, though it may not be that method's own highest. It's r²SCAN's value times their ratio, which may be from a smaller cell or fewer k-points. A small v is a vacancy. For modes of heavier atoms, r²SCAN passed a check against 45 measured lines in semiconductors, with none in an oxide. It found no mode for one. Its harmonic values of the rest were 2.0% off on average and 9% at worst, and its changes between defects in one host were 8% off, with the right sign in 269 of the 270 that were over 3%. HSE06 was about 2% off, and PBEsol and RPBE 3 to 4% too low."], "members": [{"member": "-2", "note": "In r²SCAN it lies 47% above the host's phonon bands. The light atom with the largest share is C (37%), which is nearest to C at 1.29 Å and C at 1.33 Å.", "r²SCAN": 1988.0, "HSE06": 2012.0, "PBEsol": 1959.0, "RPBE": 1965.0}, {"member": "-1", "note": "In r²SCAN it lies 37% above the host's phonon bands. The light atom with the largest share is C (52%), which is nearest to C at 1.32 Å and C at 1.38 Å.", "r²SCAN": 1853.0, "HSE06": 1862.0, "PBEsol": 1822.0, "RPBE": 1828.0}, {"member": "+1", "note": "In r²SCAN it lies 39% above the host's phonon bands. The light atom with the largest share is C (51%), which is nearest to C at 1.30 Å and C at 1.35 Å.", "r²SCAN": 1880.0, "HSE06": 1888.0, "PBEsol": 1865.0, "RPBE": 1870.0}], "agreement": {"margin": 10.0, "all methods": {"on_each_member's_sign": {"agree": 3, "disagree": 0}, "on_each_pair's_order": {"agree": 3, "disagree": 0}}, "HSE06 against r²SCAN": {"on_each_member's_sign": {"agree": 3, "disagree": 0}, "on_each_pair's_order": {"agree": 3, "disagree": 0}, "mean_difference": 13.7, "mean_absolute_difference_as_percent_of_the_mean_size": 0.7, "mean_absolute_difference_in_changes_between_members_as_percent_of_their_mean_size": 11.9}, "PBEsol against r²SCAN": {"on_each_member's_sign": {"agree": 3, "disagree": 0}, "on_each_pair's_order": {"agree": 3, "disagree": 0}, "mean_difference": -25.0, "mean_absolute_difference_as_percent_of_the_mean_size": 1.3, "mean_absolute_difference_in_changes_between_members_as_percent_of_their_mean_size": 11.9}, "RPBE against r²SCAN": {"on_each_member's_sign": {"agree": 3, "disagree": 0}, "on_each_pair's_order": {"agree": 3, "disagree": 0}, "mean_difference": -19.3, "mean_absolute_difference_as_percent_of_the_mean_size": 1.0, "mean_absolute_difference_in_changes_between_members_as_percent_of_their_mean_size": 11.1}}}]}